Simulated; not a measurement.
{"series": "Clusters of 5 atoms on bare RuO₂(110)", "what_changes": "the metal", "about": "These values are gathered from the members' own records, and the series may have further members that aren't given here. A pair of members is compared in the methods that have both. The methods disagree on it if two put it in opposite orders, each by more than any stated margin, and it's otherwise too close to tell if one is within that margin. Signs are counted likewise. A percentage is null where the mean size is within the margin. Agreement between methods doesn't show that they're right.", "quantities": [{"quantity": "heaped less flat, for the whole cluster (positive if flat is lower), in eV", "methods_and_checks": ["Slab DFT in our DFT code, on the lowest flat and heaped clusters that a search with learned potentials and DFT found. Each semilocal method relaxed those, and any hybrid's or VASP's values are single points. A positive binding is a gain. One that breaks or much stretches a bond of the slab counts as reacted, and is used only where no other was found, or where most clusters react. A cluster is heaped if an atom sits on top of others, or stands over 1.2 Å above one and clearly further from the slab, so an upright one counts. Any other is called flat, and can be tilted, puckered or even three-dimensional. Either may be a saddle. This method missed our own marks against measurements. In r²SCAN+rVV10, dimers' binding on metals had a median error of 47% (0.09 eV; always guessing the measured median gives 34%), too strong in 6 of 14, with the right sign in 10 of 11 changes over 0.1 eV. Lone atoms' binding, nearly all on metals, had a median error of 26% (0.53 eV; always guessing the measured median gives 15%), too strong in 21 of 26, with the right sign in 48 of 62 changes over 0.1 eV. Whether the flat cluster of six is the lower gave the observed wetting in 50 of 59 pairs, and wrongly said 'wets' in 9 and 'does not wet' in 0, while guessing that metals alone are wetted gets 50. No nitride, silica or passivated face was among these. The search can miss a form's lowest cluster, and the slab, its mesh or a sheet's cell can be too small. A search of twice the effort from another seed, on 25 random pairs whose surface mostly stays intact, ended over 0.1 eV lower for 8 of 129 structures and as much higher for 1 (by at most 1.2 eV, or 11% of that one's binding against free atoms). It found 6 forms that the first hadn't, and missed 3. With a denser mesh (and a metal one layer thicker) or a wider sheet, the binding per atom of 12 clusters of four against free atoms moved by at most 0.09 eV (2%). Heaped less flat moved by at most 0.11 eV (10% of its mean size), but for one case whose new search missed the lowest heap, by 2.0 eV."], "members": [{"member": "Ag", "note": "Its own record lists doubts.", "PBEsol": -0.29, "r²SCAN+rVV10": -0.17, "RPBE": -0.42}, {"member": "Al", "note": "Its flat form's atoms differ in height by 1.0 Å, so that form isn't a level layer. A reacted structure lies 4.5 eV lower in PBEsol. Its own record lists doubts.", "PBEsol": 0.51, "r²SCAN+rVV10": 0.83, "RPBE": 1.01}, {"member": "Au", "note": "In RPBE its lone adatom is another, from a wider search. Its own record lists doubts.", "PBEsol": -0.2, "r²SCAN+rVV10": 0.11, "RPBE": -0.06}, {"member": "Bi", "note": "Its own record lists doubts.", "PBEsol": 0.47, "r²SCAN+rVV10": 0.62, "RPBE": 0.18}, {"member": "Co", "note": "In r²SCAN+rVV10 its lone adatom is another, from a wider search. Its own record lists doubts.", "PBEsol": -0.55, "r²SCAN+rVV10": 0.19, "RPBE": -0.53}, {"member": "Cu", "note": "In r²SCAN+rVV10 and RPBE its lone adatom is another, from a wider search. Its own record lists doubts.", "PBEsol": -0.78, "r²SCAN+rVV10": -0.74, "RPBE": -0.93}, {"member": "Fe", "note": "Its own record lists doubts.", "PBEsol": -0.23, "r²SCAN+rVV10": 0.27, "RPBE": -0.33}, {"member": "In", "note": "Its own record lists doubts."}, {"member": "Ir", "note": "Its own record lists doubts.", "PBEsol": -1.18, "r²SCAN+rVV10": -0.98, "RPBE": -1.26}, {"member": "Mg", "note": "A reacted structure lies 0.9 eV lower in PBEsol. Its own record lists doubts.", "PBEsol": 1.55, "r²SCAN+rVV10": 1.65}, {"member": "Mn", "note": "A reacted structure lies 0.8 eV lower in PBEsol. Its own record lists doubts.", "PBEsol": 0.64, "r²SCAN+rVV10": 1.34}, {"member": "Mo", "note": "A reacted structure lies 4.7 eV lower in PBEsol. In r²SCAN+rVV10 and RPBE its lone adatom is another, from a wider search. Its own record lists doubts.", "PBEsol": -0.62, "r²SCAN+rVV10": -0.48}, {"member": "Ni", "note": "In RPBE its lone adatom is another, from a wider search. Its own record lists doubts.", "PBEsol": -0.64, "r²SCAN+rVV10": -0.03, "RPBE": -1.1}, {"member": "Pd", "note": "Its own record lists doubts.", "PBEsol": -0.82, "r²SCAN+rVV10": -0.91, "RPBE": -0.84}, {"member": "Pt", "note": "Its own record lists doubts.", "PBEsol": -0.81, "r²SCAN+rVV10": -0.81, "RPBE": -0.64}, {"member": "Rh", "note": "Its own record lists doubts.", "PBEsol": -0.86, "r²SCAN+rVV10": -1.07, "RPBE": -1.43}, {"member": "Ru", "note": "Its own record lists doubts.", "PBEsol": -0.58, "RPBE": -1.09}, {"member": "Sb", "note": "Its own record lists doubts.", "PBEsol": 0.77, "r²SCAN+rVV10": 0.72, "RPBE": 0.56}, {"member": "Sn", "note": "Its own record lists doubts.", "PBEsol": 1.36, "r²SCAN+rVV10": 1.38, "RPBE": 1.08}, {"member": "Zn", "note": "Its own record lists doubts.", "PBEsol": 0.18, "r²SCAN+rVV10": 0.45, "RPBE": 0.15}]}, {"quantity": "binding per atom, against lone adatoms, in eV", "methods_and_checks": ["Slab DFT in our DFT code, on the lowest flat and heaped clusters that a search with learned potentials and DFT found. Each semilocal method relaxed those, and any hybrid's or VASP's values are single points. A positive binding is a gain. One that breaks or much stretches a bond of the slab counts as reacted, and is used only where no other was found, or where most clusters react. A cluster is heaped if an atom sits on top of others, or stands over 1.2 Å above one and clearly further from the slab, so an upright one counts. Any other is called flat, and can be tilted, puckered or even three-dimensional. Either may be a saddle. This method missed our own marks against measurements. In r²SCAN+rVV10, dimers' binding on metals had a median error of 47% (0.09 eV; always guessing the measured median gives 34%), too strong in 6 of 14, with the right sign in 10 of 11 changes over 0.1 eV. Lone atoms' binding, nearly all on metals, had a median error of 26% (0.53 eV; always guessing the measured median gives 15%), too strong in 21 of 26, with the right sign in 48 of 62 changes over 0.1 eV. Whether the flat cluster of six is the lower gave the observed wetting in 50 of 59 pairs, and wrongly said 'wets' in 9 and 'does not wet' in 0, while guessing that metals alone are wetted gets 50. No nitride, silica or passivated face was among these. The search can miss a form's lowest cluster, and the slab, its mesh or a sheet's cell can be too small. A search of twice the effort from another seed, on 25 random pairs whose surface mostly stays intact, ended over 0.1 eV lower for 8 of 129 structures and as much higher for 1 (by at most 1.2 eV, or 11% of that one's binding against free atoms). It found 6 forms that the first hadn't, and missed 3. With a denser mesh (and a metal one layer thicker) or a wider sheet, the binding per atom of 12 clusters of four against free atoms moved by at most 0.09 eV (2%). Heaped less flat moved by at most 0.11 eV (10% of its mean size), but for one case whose new search missed the lowest heap, by 2.0 eV."], "members": [{"member": "Ag", "note": "Its own record lists doubts.", "PBEsol": 0.81, "r²SCAN+rVV10": 0.84}, {"member": "Al", "note": "Its flat form's atoms differ in height by 1.0 Å, so that form isn't a level layer. A reacted structure lies 4.5 eV lower in PBEsol. Its own record lists doubts.", "PBEsol": 0.22, "r²SCAN+rVV10": 0.0, "RPBE": 0.14}, {"member": "Au", "note": "In RPBE its lone adatom is another, from a wider search. Its own record lists doubts.", "PBEsol": 1.06, "r²SCAN+rVV10": 1.12, "RPBE": 0.73}, {"member": "Bi", "note": "Its own record lists doubts.", "PBEsol": 0.47, "r²SCAN+rVV10": 0.44, "RPBE": 0.51}, {"member": "Co", "note": "In r²SCAN+rVV10 its lone adatom is another, from a wider search. Its own record lists doubts.", "PBEsol": 0.73, "r²SCAN+rVV10": 0.44, "RPBE": 0.45}, {"member": "Cu", "note": "In r²SCAN+rVV10 and RPBE its lone adatom is another, from a wider search. Its own record lists doubts.", "PBEsol": 0.94, "r²SCAN+rVV10": 0.84, "RPBE": 0.74}, {"member": "Fe", "note": "Its own record lists doubts.", "PBEsol": 0.51, "r²SCAN+rVV10": 0.26, "RPBE": 0.2}, {"member": "In", "note": "Its own record lists doubts.", "PBEsol": -0.03, "r²SCAN+rVV10": -0.15}, {"member": "Ir", "note": "Its own record lists doubts.", "PBEsol": 1.8, "r²SCAN+rVV10": 1.83, "RPBE": 1.35}, {"member": "Mg", "note": "A reacted structure lies 0.9 eV lower in PBEsol. Its own record lists doubts.", "PBEsol": -0.05, "r²SCAN+rVV10": -0.22}, {"member": "Mn", "note": "A reacted structure lies 0.8 eV lower in PBEsol. Its own record lists doubts.", "PBEsol": 0.17, "r²SCAN+rVV10": -0.03}, {"member": "Mo", "note": "A reacted structure lies 4.7 eV lower in PBEsol. In r²SCAN+rVV10 and RPBE its lone adatom is another, from a wider search. Its own record lists doubts.", "PBEsol": 0.94, "r²SCAN+rVV10": 0.76}, {"member": "Ni", "note": "In RPBE its lone adatom is another, from a wider search. Its own record lists doubts.", "PBEsol": 0.78, "r²SCAN+rVV10": 0.64, "RPBE": 0.69}, {"member": "Pd", "note": "Its own record lists doubts.", "PBEsol": 0.95, "r²SCAN+rVV10": 0.85, "RPBE": 0.67}, {"member": "Pt", "note": "Its own record lists doubts.", "PBEsol": 1.48, "r²SCAN+rVV10": 1.39, "RPBE": 1.18}, {"member": "Rh", "note": "Its own record lists doubts.", "PBEsol": 1.24, "r²SCAN+rVV10": 1.17, "RPBE": 1.24}, {"member": "Ru", "note": "Its own record lists doubts.", "PBEsol": 1.32, "r²SCAN+rVV10": 1.4, "RPBE": 1.39}, {"member": "Sb", "note": "Its own record lists doubts.", "PBEsol": 0.42, "r²SCAN+rVV10": 0.4, "RPBE": 0.53}, {"member": "Sn", "note": "Its own record lists doubts.", "PBEsol": -0.02, "r²SCAN+rVV10": -0.25, "RPBE": -0.23}, {"member": "Zn", "note": "Its own record lists doubts.", "PBEsol": 0.45, "RPBE": 0.32}]}, {"quantity": "energy per atom over the bulk metal, in eV", "methods_and_checks": ["Slab DFT in our DFT code, on the lowest flat and heaped clusters that a search with learned potentials and DFT found. Each semilocal method relaxed those, and any hybrid's or VASP's values are single points. A positive binding is a gain. One that breaks or much stretches a bond of the slab counts as reacted, and is used only where no other was found, or where most clusters react. A cluster is heaped if an atom sits on top of others, or stands over 1.2 Å above one and clearly further from the slab, so an upright one counts. Any other is called flat, and can be tilted, puckered or even three-dimensional. Either may be a saddle. This method missed our own marks against measurements. In r²SCAN+rVV10, dimers' binding on metals had a median error of 47% (0.09 eV; always guessing the measured median gives 34%), too strong in 6 of 14, with the right sign in 10 of 11 changes over 0.1 eV. Lone atoms' binding, nearly all on metals, had a median error of 26% (0.53 eV; always guessing the measured median gives 15%), too strong in 21 of 26, with the right sign in 48 of 62 changes over 0.1 eV. Whether the flat cluster of six is the lower gave the observed wetting in 50 of 59 pairs, and wrongly said 'wets' in 9 and 'does not wet' in 0, while guessing that metals alone are wetted gets 50. No nitride, silica or passivated face was among these. The search can miss a form's lowest cluster, and the slab, its mesh or a sheet's cell can be too small. A search of twice the effort from another seed, on 25 random pairs whose surface mostly stays intact, ended over 0.1 eV lower for 8 of 129 structures and as much higher for 1 (by at most 1.2 eV, or 11% of that one's binding against free atoms). It found 6 forms that the first hadn't, and missed 3. With a denser mesh (and a metal one layer thicker) or a wider sheet, the binding per atom of 12 clusters of four against free atoms moved by at most 0.09 eV (2%). Heaped less flat moved by at most 0.11 eV (10% of its mean size), but for one case whose new search missed the lowest heap, by 2.0 eV."], "members": [{"member": "Ag", "note": "Its own record lists doubts.", "PBEsol": 0.64, "r²SCAN+rVV10": 0.62, "RPBE": 0.43}, {"member": "Al", "note": "Its flat form's atoms differ in height by 1.0 Å, so that form isn't a level layer. A reacted structure lies 4.5 eV lower in PBEsol. Its own record lists doubts.", "PBEsol": -0.96, "r²SCAN+rVV10": -1.21, "RPBE": -0.89}, {"member": "Au", "note": "In RPBE its lone adatom is another, from a wider search. Its own record lists doubts.", "PBEsol": 0.8, "r²SCAN+rVV10": 0.82, "RPBE": 0.58}, {"member": "Co", "note": "In r²SCAN+rVV10 its lone adatom is another, from a wider search. Its own record lists doubts.", "PBEsol": 1.06, "r²SCAN+rVV10": 0.74, "RPBE": 0.94}, {"member": "Cu", "note": "In r²SCAN+rVV10 and RPBE its lone adatom is another, from a wider search. Its own record lists doubts.", "PBEsol": 0.67, "r²SCAN+rVV10": 0.66, "RPBE": 0.54}, {"member": "Fe", "note": "Its own record lists doubts.", "PBEsol": 0.85, "r²SCAN+rVV10": 0.47, "RPBE": 0.74}, {"member": "Ir", "note": "Its own record lists doubts.", "PBEsol": 1.82, "r²SCAN+rVV10": 1.79, "RPBE": 1.55}, {"member": "Mg", "note": "A reacted structure lies 0.9 eV lower in PBEsol. Its own record lists doubts.", "PBEsol": -1.24, "r²SCAN+rVV10": -1.49}, {"member": "Mo", "note": "A reacted structure lies 4.7 eV lower in PBEsol. In r²SCAN+rVV10 and RPBE its lone adatom is another, from a wider search. Its own record lists doubts.", "PBEsol": 0.76, "r²SCAN+rVV10": 0.69}, {"member": "Ni", "note": "In RPBE its lone adatom is another, from a wider search. Its own record lists doubts.", "PBEsol": 0.98, "r²SCAN+rVV10": 0.84, "RPBE": 0.81}, {"member": "Pd", "note": "Its own record lists doubts.", "PBEsol": 0.99, "r²SCAN+rVV10": 0.98, "RPBE": 0.8}, {"member": "Pt", "note": "Its own record lists doubts.", "PBEsol": 1.26, "r²SCAN+rVV10": 1.26, "RPBE": 1.04}, {"member": "Rh", "note": "Its own record lists doubts.", "PBEsol": 1.46, "r²SCAN+rVV10": 1.37, "RPBE": 1.22}, {"member": "Ru", "note": "Its own record lists doubts.", "PBEsol": 1.75, "r²SCAN+rVV10": 1.69, "RPBE": 1.57}, {"member": "Zn", "note": "Its own record lists doubts.", "PBEsol": -0.07, "r²SCAN+rVV10": -0.18, "RPBE": -0.09}], "agreement": {"margin": 0.04, "r²SCAN+rVV10 against PBEsol": {"on_each_member's_sign": {"agree": 15, "disagree": 0}, "on_each_pair's_order": {"agree": 93, "disagree": 7, "too_close_to_tell": 5}, "mean_difference": -0.115, "mean_absolute_difference_as_percent_of_the_mean_size": 11.5, "mean_absolute_difference_in_changes_between_members_as_percent_of_their_mean_size": 15.0}, "RPBE against PBEsol": {"on_each_member's_sign": {"agree": 13, "disagree": 0}, "on_each_pair's_order": {"agree": 74, "disagree": 0, "too_close_to_tell": 4}, "mean_difference": -0.155, "mean_absolute_difference_as_percent_of_the_mean_size": 16.2, "mean_absolute_difference_in_changes_between_members_as_percent_of_their_mean_size": 12.9}}}]}